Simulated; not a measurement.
{"step": "Ti(N(CH3)2)2(NH2)* → Ti(N(CH3)2)(NH2)* + N(CH3)2*", "face": "TiN(100)", "method": "r²SCAN+rVV10 single points in two plane-wave PAW programs, our DFT code and VASP 6.6.1 (at 600 eV, mostly on its GW or hard potentials, with real-space projectors and from a rough start in RPBE), on a saddle and the minima on its two sides, as rev-vdW-DF2 made them from a learned potential's path. They share the slab of 96 atoms, the k-mesh and the smearing. Both values are without spin, so that they can be compared. rev-vdW-DF2 found no moment at the saddle, though r²SCAN may have a lower, magnetic state. The minima needn't be the lowest states of the reactants and products, and a star marks what is adsorbed. This tests the programs, and says nothing of the functional's own error.", "bonded": {"before": "Ti to 1 N and 4 Ti; N to 1 Ti (×3)", "top": "Ti to 1 N and 4 Ti; N to 1 Ti (×3)", "after": "Ti to 1 N and 4 Ti; N to 1 Ti (×3)"}, "top_above_the_minimum_before_it_eV": {"our DFT code": 1.427, "VASP": 1.425, "difference": "0.002 eV, 0.1% of their mean size"}, "top_above_the_minimum_after_it_eV": {"our DFT code": 0.732, "VASP": 0.732, "difference": "0.000 eV, 0.0% of their mean size"}, "run_times": ["r²SCAN+rVV10 single point on a slab in our DFT code, with a search for lower electronic states, 3 runs (118 atoms): 274 to 554 s each on 16 vCPUs (Intel Xeon)."]}